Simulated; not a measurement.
{"formula": "Tc2O3F3", "space_group": "R-3", "property": "Bader charges", "method": {"name": "r²SCAN, with Bader's analysis of the density", "program": "our DFT code", "known_error": "In our tests on over 100 crystals, our DFT code's and VASP's mean charges of an element differed by 0.01 e in the median, and by about 0.3 e at most, in perchlorates, where our DFT code's match a calculation with all the electrons."}, "notes": ["Sites are numbered by element in the order of the structure's list, and are given only where an element's atoms differ by 0.05 e or more.", "A Bader charge is not an oxidation state: in a salt it's usually smaller, and in an alloy it also counts how the atoms share the space.", "Our own script averages the atoms' charges, and gives any maximum of the density on a bond between two like atoms of a non-metal or metalloid to those atoms.", "Electrons between the atoms, as in an electride, count as an atom's unless the density has a maximum there.", "The remaining notes are on the crystal's structure and ground state.", "Without a U, r²SCAN can turn an insulating oxide or halide with moments into a metal.", "r²SCAN can give a metal moments that are too large, or that the real one lacks, and can choose the wrong order."], "structure": {"cell": {"a": 10.752, "c": 13.067}, "sites": [["Tc", "6c", 0, 0, 0.2347], ["Tc", "18f", 0.0012, 0.4961, 0.2371], ["O", "18f", 0.0206, 0.7594, 0.4796], ["O", "18f", 0.0509, 0.8864, 0.1692], ["F", "18f", 0.0273, 0.7696, 0.9748], ["F", "18f", 0.043, 0.88, 0.6635]], "relaxed_in": "r²SCAN", "starting_structure": "a guess, made by putting other elements into another crystal's structure, and relaxing or resizing it with learned potentials"}, "values": {"mean_charges_e": {"Tc": 2.36, "O": -0.88, "F": -0.69}, "charges_of_unlike_sites_e": {"Tc1": 2.45, "Tc2": 2.32}, "mean_basin_volumes_Å3": {"Tc": 10.4, "O": 14.2, "F": 14.0}}, "ground_state": {"method": "r²SCAN", "program": "our DFT code", "energy_above_hull_meV_per_atom": 0, "magnetic_order": "antiferromagnetic"}, "notes_on_the_results": {"notes": ["The basins leave out 3% of the cell, where the density is under 0.001 electrons per bohr³.", "The remaining notes are on the crystal's structure and ground state.", "The ground state's Fermi level lies about 0.4 eV below a gap of about 0.5 eV, with 4 holes between them for every 32 atoms."]}, "run_times": {"this_property": ["Our DFT code, r²SCAN single point with Bader charges (32 atoms, 250 k-points, spin-polarised): 1.9 min on 16 vCPUs (AMD EPYC)."]}}